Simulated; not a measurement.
{"material": "Fd-3m LiZn(111) on R-3m Bi₂Te₃(0001)", "family": "metals on semiconductors and insulators", "design": {"substrate": "Bi2Te3", "film": "LiZn", "fit": 1}, "method": "One abrupt interface between two stoichiometric slabs in vacuum, at 0 K, with the film strained to the substrate. Indices are on the axes of each space group's standard setting. Each crystal was relaxed beforehand in r²SCAN+rVV10 in VASP. The learned potential PET-MAD ranked its faces and endings, and with D3 chose the arrangement, and but for magnetic metals and some other magnets set the film's thinning and inner displacements and each slab's far face, which DFT holds as they are. r²SCAN+rVV10 in our DFT code (PAW, 480 eV, dipole correction) relaxed up to 6 Å on each side of the interface, and the same atoms of each slab alone, for up to three pairs of endings. The values are those of the pair with the highest work of separation less the cost of its two cuts, which is the potential's less what the bare slabs gain in DFT. Band edges are those of the unstrained bulk crystals in HSE06, plus any spin–orbit shift, lined up by the atoms' potentials in each slab's middle, and followed to the interface along any field there. The spin–orbit shifts of Bi₂Te₃ are HSE06's own, on that build. They're how far the whole zone's edges move, against the mean potential, when the coupling is turned on.", "check_against_measurements": {"summary": "The barriers were compared with published measurements on 249 pairs, whatever face was measured and with a pair's two barriers related by its measured gap, and were 0.45 eV off for electrons and 0.53 for holes (root mean square), with the largest misses on wide gaps. Their differences between two substrates under one metal beat predicting none, though for electrons only narrowly without the gaps of over 5 eV, but those between two metals on one substrate didn't: they were 0.44 eV off against 0.38, though 70% of those measured at 0.2 eV or more had the right sign. The works were compared with those of 62 pairs, mostly from liquid drops on ceramics or glass and then raised by 28% (the median by which the solid metals' calculated surface energies exceed their liquids' measured surface tensions), and were 0.76 J/m² too high on average, most of all on nitrides, SiC and diamond, and their differences were worse than predicting none (1.04 against 0.54 J/m²). The dipole is unchecked. Where two metals' barriers were calculated to differ by 0.65 eV or more, the measured difference was typically a third of that, so a ranking of metals is the calculation's, and may not hold in real contacts. The 25 electron barriers that were calculated at 0.6 eV or less, with 1.5 eV or more for holes, were 0.5 eV too low on average. About a fifth of the library was added after this comparison: most of its magnets, ordered alloys and semimetals, every crystal of over 24 atoms, and those with Pr, Nd or a noble gas. Eleven electron barriers with those metals, seven of them Cr's, were then 0.77 eV off, or 0.43 without Cr on BN, which was 2.2 eV too low. Three more were stopped unfinished.", "properties": {"electron barrier": {"bar": "missed, with an error in a change of substrate of 0.63 eV, against a bar of 0.40 and 1.31 for predicting no change", "least_change_taken_as_resolved": "0.65 eV"}, "hole barrier": {"bar": "missed, with an error in a change of substrate of 0.80 eV, against a bar of 0.40 and 1.71 for predicting no change", "least_change_taken_as_resolved": "0.8 eV"}}, "failed": {"a barrier's change between two metals on one substrate": "an error of 0.44 eV, against a bar of 0.40 and 0.38 for predicting no change", "work of separation": "an error in a change of 1.04 J/m², against a bar of 0.45 and 0.54 for predicting no change"}}, "known_limit": "Against measurements of liquid metals on crystals with a gap, this method's works of separation did worse than predicting no change. They are those of ideal, clean faces, and can be many times the measured ones, above all on diamond, SiC and nitrides. Our DFT code often warns that a k-mesh, which is shifted off Γ, lacks the crystal's symmetry. For 107 bulk crystals with that warning, the HSE06 gaps were within 0.1 eV of VASP's. Its effect on the slabs is untested.", "warnings": ["Nothing tests how far the two crystals would react in time, or whether this interface could be grown. Other faces, endings or oxygen contents can give very different values."], "caution": "Some of these results are doubtful; see the notes after them.", "substrate": {"formula": "Bi2Te3", "space_group": "R-3m", "lattice_lengths_A": [4.393, 4.393, 31.582], "face": "(0001)", "cells_in_the_ending": 1, "outer_planes_before_relaxing": "Te, Bi at 1.7 Å", "on_the_relaxed_bare_face": "each element's outermost atom lies at a depth of 0.0 Å for Te and 1.7 Å for Bi", "hse06_gap_eV": 0.08, "r2scan_rvv10_gap_without_spin_orbit_coupling_eV": 0.72, "spin_orbit_coupling_included": true, "bare_ionisation_energy_eV": 5.3, "bare_electron_affinity_eV": 5.21}, "film": {"formula": "LiZn", "space_group": "Fd-3m", "lattice_lengths_A": [6.076, 6.076, 6.076], "face": "(111)", "cells_in_the_ending": 1, "outer_planes_before_relaxing": "Li, Zn at 0.9 Å, Zn at 1.8 Å, Li at 2.6 Å", "on_the_relaxed_bare_face": "each element's outermost atom lies at a depth of 0.0 Å for Li and 1.2 Å for Zn", "note": "The lattice lengths are the unstrained crystal's, and the bare levels the strained film's.", "bare_work_function_eV": 2.95}, "fit": "1 cell of LiZn(111) on 1 of Bi₂Te₃(0001), with [01-1] along [1-210], in 16.7 Å² and 31 atoms; the film is strained by +2.2% and +2.2% in the plane and −0.4% along its normal", "values": {"electron_barrier_eV": null, "hole_barrier_eV": null, "work_of_separation_J_per_m2": 0.91, "shortest_distance_across_A": 2.79, "interface_dipole_eV": null}, "standard_errors": {"electron_barrier_eV": null, "hole_barrier_eV": null, "interface_dipole_eV": null}, "definitions": {"electron_barrier_eV": "The substrate's conduction edge less the Fermi level.", "hole_barrier_eV": "The Fermi level less the substrate's valence edge.", "work_of_separation_J_per_m2": "The energy to part the interface into two relaxed slabs, with the film still strained.", "shortest_distance_across_A": "The shortest distance between an atom of the substrate and one of the film.", "interface_dipole_eV": "How far joining raises the film's levels against the substrate's, from where a common vacuum level puts them.", "standard_errors": "Rough allowances for tied endings, a field in a slab, charge in r²SCAN's bands or a semimetal's gap on the k-mesh. They aren't statistical, and leave out the method's own error."}, "search": ["the learned potential PET-MAD, with D3's dispersion, relaxed 32 placings, and has a work of separation of 1.12 J/m² for this one", "Bi₂Te₃ ends, before relaxing and in one cell of its face, in Te, Bi at 1.7 Å", "LiZn ends, before relaxing and in one cell of its face, in Li, Zn at 0.9 Å, Zn at 1.8 Å, Li at 2.6 Å"], "other_endings": [], "bonding": "shortest distance across 2.79 Å (Zn–Te, the film's atom first); contacts within 1.17 times their covalent radii and 0.7 Å of both atoms' shortest: Zn–Te 6.0 per nm² at 2.79 Å, Li–Te 17.9 per nm² at 2.94–2.96 Å", "structure": {"cell_A": [[4.393, 0.0, 0.0], [-2.197, 3.805, 0.0], [0.0, 0.0, 57.6]], "symbols": "Te Bi Te Bi Te Te Bi Te Bi Te Te Bi Te Bi Te Li Zn Zn Li Li Zn Zn Li Li Zn Zn Li Li Zn Zn Li", "substrate_atoms": 15, "positions_from_the_learned_potential_A": [[0.01, 0.0, 7.03], [2.2, 1.27, 8.73], [0.0, 2.54, 10.8], [0.0, 0.0, 12.84], [2.2, 1.27, 14.55], [0.0, 2.54, 17.57], [2.2, 3.8, 19.29], [2.2, 1.27, 21.32], [0.0, 2.54, 23.36], [2.2, 3.8, 25.08], [2.2, 1.27, 28.09], [-0.0, 2.54, 29.81], [2.19, 3.8, 31.95], [2.19, 1.26, 33.87], [-0.01, 2.53, 35.8], [2.18, 1.25, 50.57], [2.18, 3.78, 49.39], [-0.01, 2.51, 48.94], [2.19, 1.24, 47.93], [2.19, 3.78, 46.91], [-0.01, 2.51, 46.22], [2.19, 1.24, 45.32], [2.19, 3.78, 44.44], [-0.01, 2.51, 43.57], [2.19, 1.24, 42.7], [2.19, 3.78, 41.85], [-0.01, 2.52, 41.08], [2.19, 1.25, 40.04], [2.18, 3.79, 39.18], [-0.01, 2.52, 38.62], [2.18, 1.26, 37.27]], "relaxed_positions_A": [[0.01, 0.0, 7.03], [2.2, 1.27, 8.73], [0.0, 2.54, 10.8], [0.0, 0.0, 12.84], [2.2, 1.27, 14.55], [0.0, 2.54, 17.57], [2.2, 3.8, 19.29], [2.2, 1.27, 21.32], [0.0, 2.54, 23.36], [2.2, 3.8, 25.08], [2.2, 1.27, 28.09], [0.0, 2.54, 29.81], [2.21, 3.79, 31.94], [2.2, 1.26, 33.84], [-0.02, 2.54, 35.78], [2.14, 1.28, 50.59], [2.14, 3.81, 49.41], [-0.06, 2.55, 48.96], [2.14, 1.28, 47.95], [2.14, 3.82, 46.93], [-0.05, 2.55, 46.24], [2.14, 1.28, 45.34], [2.14, 3.81, 44.46], [-0.05, 2.55, 43.59], [2.14, 1.28, 42.71], [2.22, 3.77, 41.83], [0.0, 2.52, 41.03], [2.17, 1.26, 40.01], [2.14, 3.82, 39.2], [-0.01, 2.53, 38.56], [2.19, 1.26, 37.28]], "largest_force_eV_per_A": 0.021}, "notes_on_the_results": {"warnings": ["Spin–orbit coupling may close or invert Bi₂Te₃'s gap, so its edges may be out by a few tenths of an eV.", "The Fermi level has reached r²SCAN's own conduction band, whose carriers hold it back, so the barriers are less sure. The edges are read just behind the relaxed atoms.", "The comparison with measurements had no search of the whole zone, and took every spin–orbit shift from r²SCAN, so it doesn't test how the edges of Bi₂Te₃ are found here."], "why_null": "Values of electron_barrier_eV, hole_barrier_eV and interface_dipole_eV that aren't known to be sound are left out."}, "run_times": ["structure search with the learned potential PET-MAD and D3 (31 atoms): 62 s on 16 vCPUs (AMD EPYC).", "r²SCAN+rVV10 potentials and edges of a bulk crystal in our DFT code (5 atoms): 7 s on 16 vCPUs (AMD EPYC).", "HSE06 band edges of a bulk crystal in our DFT code (5 atoms): 10 s on 16 vCPUs (AMD EPYC).", "r²SCAN+rVV10 relaxation of a slab in our DFT code, 3 runs (15 to 31 atoms): 21 to 67 s each on 16 vCPUs (AMD EPYC).", "r²SCAN+rVV10 single point of a slab in our DFT code, 3 runs (15 to 31 atoms): 11 to 53 s each on 16 vCPUs (AMD EPYC).", "HSE06 band edges of Bi₂Te₃, at listed points and over the zone, in our DFT code (5 atoms): 14 s on 16 vCPUs (AMD EPYC).", "HSE06 band edges of Bi₂Te₃ over the zone, without and with spin–orbit coupling, each started from r²SCAN, in our DFT code (5 atoms): 174 s on 16 vCPUs (Intel Xeon)."]}